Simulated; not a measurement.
{"subject": "a clean grain boundary", "material": "TiB2 (AlB2 type)", "boundary": "(21-32) twin boundary", "method": "Plane-wave PAW DFT in our DFT code, at 0 K, without vibrations or spin–orbit coupling. The cell is a periodic bicrystal of 90 atoms, with two equivalent boundaries about 13 Å apart. r²SCAN relaxed its atoms (to 0.01 eV/Å, from a shaken start in place of the program's test for saddles) and its third vector, with the other two held at r²SCAN's bulk lattice. The boundary's energy is the bicrystal's excess over the perfect crystal, on the same k-points in the plane. The work of separation is the energy to part one boundary into two faces in the same repeat, so it has no plastic work and no larger reconstruction. The faces are as the cut leaves them, and may keep part of the boundary. r²SCAN relaxed the faces on a coarser mesh, and their energy is on the bicrystal's. The values in PBEsol and RPBE are single points on r²SCAN's structures, scaled evenly to each method's own bulk volume. The bicrystal's mesh has 108 k-points, a Gaussian smearing of 0.15 eV is extrapolated to none, and the smooth cutoff's middle is 450 eV in r²SCAN, 450 eV in PBEsol and 450 eV in RPBE. The search for lower electronic states was on for these energies.", "search": "Potentials only proposed the structures. 964 trials, many with annealing, varied the grains' slide and the boundary's number of atoms, in repeats of up to 2 coincidence cells, at the crystal's own composition. Most ran on the learned potential NEP89, and the learned potential PET-MAD ranked the best. The first two searches, which were independent, ended on the same energy. r²SCAN relaxed 5 candidates, and this is the lowest that ended soundly, or the simplest within 0.003 J/m² plus 0.7% of it. The cut is the weakest that the potential found among 72 flat and wavy ones.", "lab_check": "Our energies of conducting compounds' boundaries have no lab check, as we found no usable measurement.", "our_tests": "These are of samples from all our crystals. Of 62 boundaries searched again, about three times as long and from other seeds, 4 fell by 3 to 5% in energy and no other by over 1%. In 30, grains 1.7 times as thick changed the energy by 1.3% on average (at most 6.5%), and the excess volume by 0.03 Å (10% of its mean). Relaxing 13 again, with no symmetry and the program's own tolerances and test for saddles, left 12 within 0.5%, while one grain of the other transformed. On six, VASP's r²SCAN was within 3% of our DFT code's in the work of separation, and in the energy within 4%, or 0.003 J/m² for a twin of 0.02.", "doubts": ["Its work of separation is an upper bound, as a larger repeat or a further search may find a weaker cut."], "geometry": {"relation": "The upper grain is the lower one turned by 180° about the boundary's normal.", "disorientation_deg": 66, "lower_grain's_directions": {"x": "[2-1-1-3]"}, "r²SCAN_lattice_constants_A": [3.025, 3.025, 3.222], "in_series": ["twins by 180° about the boundary's normal"]}, "boundary_energy_J_m2": {"r²SCAN": 3.618, "PBEsol": 3.645, "RPBE": 3.342}, "work_of_separation_J_m2": {"r²SCAN": 3.96, "PBEsol": 4.49, "RPBE": 3.46}, "agreement": "The methods agree on the sign of the boundary's energy, and span 8% of r²SCAN's value. The methods agree on the sign of the work of separation, and span 26% of r²SCAN's value.", "r²SCAN_plain_faces": {"about": "r²SCAN relaxed the perfect crystal's slab, 14 Å thick or more and in its smallest repeat, at the flat cut on this plane that the potential found weakest. Where the grains' planes differ, it's the mean of their two slabs. The work to those faces is the work of that cleaving less the boundary's energy.", "work_of_cleaving_the_perfect_crystal_J_m2": 7.59, "work_of_separation_to_those_faces_J_m2": 3.97}, "r²SCAN_form": {"about": "A bond joins unlike atoms within 2.97 Å, so any between like atoms go uncounted. An atom is disturbed if its nearest shells, of twelve or more atoms, lie, as a root mean square, over a tenth of the shortest bond from their places in either grain. A hole's radius is the distance from its middle to the nearest nucleus. Counts are for one boundary.", "excess_volume_A3_per_A2": 0.26, "repeat_in_coincidence_cells": 1, "repeat's_area_A2": 30.3, "the_boundary's_plane_is": "no mirror or glide plane", "disturbed_atoms_per_nm2": 52.9, "net_bonds_missing_per_nm2": 16.5, "bonds_cut_in_separation_per_nm2": 36.3, "shortest_distances_A": {"bicrystal": {"B–B": 1.72, "B–Ti": 2.15, "Ti–Ti": 2.7}, "bulk": {"B–B": 1.75, "B–Ti": 2.38, "Ti–Ti": 3.02}}, "roomiest_hole's_radius_A": {"bicrystal": 1.87, "bulk": 1.63}}, "r²SCAN_sites": {"about": "The 12 most disturbed of the boundary's unlike sites, and then the bulk's.", "columns": ["element", "height_over_the_boundary_A", "in_each_repeat", "bonds", "shortest_bond_A", "mean_bond_A", "voronoi_volume_A3", "bader_charge_e"], "rows": [["Ti", -0.18, 1, 9, 2.15, 2.24, 9.6, 1.37], ["B", -0.22, 1, 5, 2.28, 2.35, 7.8, -0.97], ["B", -0.24, 1, 7, 2.27, 2.5, 8.6, -0.81], ["B", 0.62, 1, 5, 2.31, 2.38, 8.4, -0.82], ["B", 0.91, 1, 5, 2.34, 2.51, 8.3, -0.5], ["B", -1.03, 1, 6, 2.22, 2.46, 7.8, -0.71], ["Ti", -0.54, 1, 13, 2.28, 2.53, 12.0, 1.58], ["Ti", 1.23, 1, 11, 2.36, 2.44, 11.3, 1.42], ["B", -1.3, 1, 5, 2.37, 2.4, 7.8, -0.58], ["Ti", -1.65, 1, 10, 2.31, 2.38, 11.1, 1.44], ["B", 1.45, 1, 6, 2.23, 2.46, 8.3, -0.7], ["B", 1.81, 1, 6, 2.18, 2.34, 7.4, -0.84], ["Ti", "bulk", null, 12, 2.38, 2.38, 10.3, 1.54], ["B", "bulk", null, 6, 2.38, 2.38, 7.6, -0.77]]}, "r²SCAN_other_forms": [{"repeat_in_coincidence_cells": 1, "boundary_energy_J_m2": 3.681, "excess_volume_A3_per_A2": 0.27}, {"repeat_in_coincidence_cells": 2, "boundary_energy_J_m2": 4.049, "excess_volume_A3_per_A2": 0.26}], "r²SCAN_structure": {"about": "The relaxed bicrystal, in Cartesian Å. One boundary lies at z = 12.92, and the other at about 0.", "cell": [[4.419, 0.0, 0.0], [0.279, 6.848, 0.0], [0.0, 0.0, 25.833]], "atoms": ["B 0.07 0.16 0.62", "B 1.43 5.60 0.91", "Ti 2.31 0.83 1.23", "B 3.52 2.88 1.45", "B 0.09 1.47 1.81", "Ti 1.27 3.57 2.07", "B 2.46 5.57 2.30", "B 3.49 4.20 2.58", "Ti 4.65 6.23 2.86", "B 1.13 1.43 3.18", "B 2.16 0.05 3.44", "Ti 3.34 2.11 3.72", "B 4.51 4.15 4.01", "B 1.13 2.77 4.29", "Ti 2.30 4.81 4.56", "B 3.20 0.01 4.84", "B 4.51 5.49 5.13", "Ti 0.99 0.69 5.42", "B 2.16 2.73 5.70", "B 3.20 1.35 5.98", "Ti 4.37 3.40 6.26", "B 1.13 5.44 6.54", "B 2.17 4.07 6.81", "Ti 3.34 6.11 7.10", "B 4.23 1.31 7.39", "B 1.12 6.78 7.67", "Ti 2.02 1.98 7.96", "B 3.20 4.02 8.22", "B 4.24 2.64 8.51", "Ti 1.00 4.69 8.78", "B 2.16 6.74 9.08", "B 3.20 5.36 9.33", "Ti 4.08 0.56 9.65", "B 0.85 2.60 9.94", "B 1.86 1.23 10.22", "Ti 3.08 3.26 10.49", "B 4.25 5.32 10.70", "B 0.90 3.94 11.01", "Ti 1.98 5.98 11.26", "B 2.89 1.18 11.62", "B 4.12 6.62 11.89", "Ti 0.74 1.83 12.38", "B 1.96 3.94 12.68", "B 3.03 2.56 12.70", "Ti 4.19 4.56 12.74", "B 4.63 6.69 13.54", "B 3.26 1.25 13.82", "Ti 2.39 6.02 14.14", "B 1.18 3.96 14.37", "B 4.61 5.38 14.72", "Ti 3.42 3.28 14.98", "B 2.24 1.27 15.22", "B 1.21 2.65 15.50", "Ti 0.05 0.62 15.77", "B 3.56 5.42 16.10", "B 2.54 6.80 16.36", "Ti 1.36 4.74 16.64", "B 0.19 2.69 16.92", "B 3.57 4.07 17.21", "Ti 2.40 2.04 17.48", "B 1.50 6.84 17.76", "B 0.19 1.36 18.05", "Ti 3.71 6.16 18.34", "B 2.54 4.12 18.62", "B 1.50 5.50 18.89", "Ti 0.33 3.45 19.17", "B 3.57 1.40 19.45", "B 2.53 2.78 19.73", "Ti 1.36 0.74 20.01", "B 0.47 5.54 20.30", "B 3.57 0.07 20.59", "Ti 2.68 4.86 20.87", "B 1.50 2.83 21.14", "B 0.46 4.21 21.43", "Ti 3.70 2.16 21.69", "B 2.54 0.11 21.99", "B 1.50 1.49 22.24", "Ti 0.62 6.29 22.57", "B 3.85 4.25 22.85", "B 2.84 5.62 23.14", "Ti 1.62 3.59 23.40", "B 0.45 1.53 23.61", "B 3.80 2.91 23.93", "Ti 2.71 0.87 24.18", "B 1.81 5.67 24.54", "B 0.58 0.23 24.80", "Ti 3.96 5.02 25.29", "B 2.74 2.91 25.60", "B 1.67 4.29 25.62", "Ti 0.50 2.28 25.66"]}, "run_times": ["search for the boundary's low forms, on the learned potential NEP89 (in LAMMPS) and the learned potential PET-MAD, 2 runs: 767 to 975 s each on 16 vCPUs (AMD EPYC, Intel Xeon).", "r²SCAN relaxation of the bulk, in our DFT code (3 atoms): 21 s on 16 vCPUs (AMD EPYC).", "r²SCAN relaxation of one form of the boundary, with single points of it and of the perfect crystal, in our DFT code, 3 runs (90 atoms): 152 to 350 s each on 16 vCPUs (AMD EPYC, Intel Xeon).", "r²SCAN relaxation of one form of the boundary, with single points of it and of the perfect crystal, in our DFT code (180 atoms): 556 s on 32 vCPUs (Intel Xeon).", "r²SCAN relaxation of one form of the boundary, with single points of it and of the perfect crystal, in our DFT code (180 atoms): 29 s on one H100.", "r²SCAN single points of the bicrystal and the perfect crystal, in our DFT code, 3 runs (90 to 180 atoms): 27 to 54 s each on one H100.", "search for the weakest cut, on the learned potential PET-MAD (90 atoms): 84 s on 16 vCPUs (AMD EPYC).", "r²SCAN relaxation and single point of the cleaved cell, in our DFT code, 2 runs (51 to 90 atoms): 30 to 32 s each on one H100.", "PBEsol relaxation of the bulk, in our DFT code (3 atoms): 17 s on 16 vCPUs (AMD EPYC).", "PBEsol single points of the bicrystal and the perfect crystal, in our DFT code (90 atoms): 21 s on one H100.", "PBEsol single point of the cleaved cell, in our DFT code (90 atoms): 23 s on one H100.", "RPBE relaxation of the bulk, in our DFT code (3 atoms): 17 s on 16 vCPUs (AMD EPYC).", "RPBE single points of the bicrystal and the perfect crystal, in our DFT code (90 atoms): 29 s on one H100.", "RPBE single point of the cleaved cell, in our DFT code (90 atoms): 26 s on one H100.", "search for the perfect crystal's weakest flat cut, on the learned potential PET-MAD (51 atoms): 40 s on 8 vCPUs (AMD EPYC)."]}